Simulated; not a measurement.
{"formula": "Ba3PtAl10O20", "space_group": "C2/m", "property": "phonon spectrum", "method": {"name": "harmonic phonons by finite displacements in r²SCAN", "program": "The DFT code for the forces and phonopy 4.13 for the interpolation, with our own scripts for the force constants and sums", "known_error": "In our tests of r²SCAN on insulators without moments, the highest optical frequency at Γ, without any longitudinal shift, was typically 1.3% from the measured one (91 crystals) and the entropy at 298 K 1.2% (62), with nine in ten within about 6 and 4%, but one soft polar mode was 30% too low."}, "notes": ["The force constants are from frozen waves at 9 distinct wavevectors, on a superlattice that is at least 19 Å across.", "The LO–TO splitting is from Born charges and ε∞ found by perturbation theory with r²SCAN.", "The optical frequencies at Γ are without the shift of the longitudinal modes.", "The sums over the modes are given whether or not the crystal survives to each temperature, and leave out anharmonicity and thermal expansion.", "An instability between the calculated wavevectors could be missed, as could a weak one to a uniform strain.", "The Debye temperature is that of a Debye spectrum with the same mean frequency, and can lie far from the usual one, which rests on the sound waves.", "The dispersion's lines are in the reciprocal axes of the conventional cell, and run from Γ up to the wave that doubles the primitive cell. A point with * is interpolated, which is least sure for the lowest branches, and can make a real mode imaginary. At ζ = 0 the longitudinal modes have their shift for that direction. Only the lowest and the highest modes are listed, and … stands for the rest.", "Wavevectors q are in the reciprocal axes of the conventional cell.", "The values leave out spin–orbit coupling.", "The remaining notes are on the crystal's structure and ground state.", "In our tests on compounds of Rh, Ir, Pd, Pt or Au with oxygen or a halogen, the gap in r²SCAN was typically 30 to 50% narrower than HSE06's, which may itself be too wide."], "structure": {"cell": {"a": 15.602, "b": 11.342, "c": 5.053, "beta": 108.05}, "sites": [["Ba", "2a", 0, 0, 0], ["Ba", "4i", 0.2771, 0, 0.2565], ["Pt", "2b", 0, 0.5, 0], ["Al", "4h", 0, 0.3642, 0.5], ["Al", "8j", 0.1358, 0.2862, 0.1639], ["Al", "8j", 0.1471, 0.1399, 0.6602], ["O", "4i", 0.1068, 0, 0.5323], ["O", "4i", 0.4361, 0, 0.5933], ["O", "8j", 0.0702, 0.3741, 0.8804], ["O", "8j", 0.0856, 0.2549, 0.4328], ["O", "8j", 0.1382, 0.1515, 0.9976], ["O", "8j", 0.2385, 0.3562, 0.3082]], "relaxed_in": "r²SCAN", "starting_structure": "a guess, made by putting other elements into another crystal's structure, and relaxing or resizing it with learned potentials"}, "values": {"has_imaginary_modes": false, "highest_frequency_cm-1": 989, "optical_frequencies_at_gamma_cm-1": [67, 71, 78, 79, 81, 98, 101, 120, 129, 143, 146, 154, 164, 170, 172, 178, 181, 195, 198, 202, 209, 216, 228, 238, 241, 247, 267, 273, 274, 277, 282, 298, 299, 305, 325, 332, 336, 348, 348, 354, 355, 359, 362, 371, 376, 377, 383, 394, 403, 405, 420, 431, 437, 438, 450, 456, 488, 491, 506, 518, 524, 527, 532, 539, 553, 571, 578, 593, 595, 600, 604, 629, 631, 637, 642, 660, 664, 682, 682, 693, 698, 705, 711, 722, 723, 760, 767, 768, 806, 815, 823, 833, 835, 846, 851, 892, 912, 936, 939], "highest_longitudinal_frequency_at_gamma_cm-1": 985, "frequencies_at_zone_boundary_cm-1": {"q = (1, 0, 1/2)": [46, 65, 76, 79, 81, 83, 93, 109, 112, 129, 131, 138, 151, 156, 157, 170, 172, 180, 182, 186, 194, 194, 201, 210, 220, 236, 243, 243, 255, 273, 274, 274, 281, 282, 288, 299, 300, 306, 314, 316, 317, 326, 335, 343, 349, 360, 374, 376, 381, 389, 400, 410, 413, 414, 430, 432, 435, 445, 446, 451, 466, 476, 506, 514, 520, 524, 528, 561, 580, 585, 599, 617, 625, 631, 637, 643, 647, 664, 666, 677, 687, 688, 696, 702, 720, 722, 727, 752, 762, 772, 786, 789, 817, 822, 839, 841, 872, 877, 907, 910, 921, 925], "q = (1, 0, 0)": [47, 57, 67, 69, 74, 75, 82, 92, 96, 108, 109, 120, 129, 136, 138, 144, 157, 170, 179, 181, 199, 208, 209, 216, 224, 236, 238, 242, 265, 267, 272, 277, 280, 284, 286, 302, 319, 323, 330, 335, 336, 343, 344, 353, 356, 359, 371, 377, 382, 384, 413, 416, 416, 422, 423, 434, 440, 448, 456, 500, 503, 503, 507, 528, 531, 534, 539, 553, 579, 590, 595, 596, 604, 605, 614, 639, 644, 646, 655, 673, 683, 694, 701, 702, 704, 710, 716, 728, 764, 766, 804, 804, 816, 820, 826, 833, 863, 875, 893, 901, 923, 989], "q = (1/2, 1/2, 1/2)": [54, 68, 70, 80, 81, 83, 103, 104, 120, 125, 133, 146, 150, 153, 155, 167, 170, 174, 184, 193, 198, 201, 205, 216, 221, 224, 230, 242, 259, 267, 275, 276, 287, 287, 295, 301, 306, 306, 310, 315, 320, 327, 333, 340, 352, 355, 371, 371, 375, 381, 399, 400, 411, 417, 429, 432, 437, 440, 443, 468, 474, 475, 507, 512, 520, 533, 545, 558, 577, 583, 584, 608, 620, 627, 646, 653, 655, 658, 660, 677, 683, 690, 699, 703, 720, 722, 738, 739, 765, 777, 782, 787, 821, 821, 839, 841, 872, 875, 905, 912, 917, 928], "q = (1/2, 1/2, 0)": [54, 59, 61, 61, 70, 79, 82, 89, 103, 107, 112, 126, 135, 139, 141, 159, 164, 173, 176, 181, 184, 206, 208, 213, 224, 230, 240, 247, 253, 266, 268, 277, 283, 288, 298, 306, 308, 316, 326, 327, 344, 348, 350, 353, 357, 362, 376, 378, 381, 390, 396, 403, 419, 422, 431, 436, 445, 446, 460, 486, 502, 511, 513, 525, 528, 540, 544, 547, 574, 582, 598, 599, 602, 608, 622, 637, 644, 648, 660, 670, 681, 683, 700, 702, 707, 711, 723, 724, 765, 772, 780, 804, 821, 822, 839, 842, 856, 867, 898, 898, 950, 962], "q = (0, 0, 1/2)": [63, 64, 69, 79, 81, 81, 104, 116, 117, 129, 131, 137, 138, 153, 159, 165, 174, 178, 180, 185, 189, 195, 198, 204, 241, 243, 247, 248, 253, 260, 275, 279, 284, 295, 295, 299, 301, 308, 313, 318, 324, 325, 328, 338, 345, 360, 371, 372, 381, 386, 393, 401, 409, 413, 425, 426, 428, 446, 453, 461, 462, 484, 504, 520, 522, 532, 553, 558, 574, 580, 589, 601, 627, 628, 637, 652, 657, 658, 660, 673, 683, 687, 697, 712, 718, 724, 734, 756, 761, 774, 784, 786, 816, 820, 837, 849, 869, 871, 906, 912, 921, 926]}, "dispersion_cm-1": {"(ζ, 0, 0)": {"ζ = 0": [0, 0, 0, 67, 71, 79, 79, 84, 98, 102, 120, 133, 143, 154, 156, 164, 172, "…", 851, 892, 912, 939, 986], "ζ = 1/2*": [38, 39, 57, 64, 71, 79, 82, 83, 97, 102, 124, 127, 136, 137, 141, "…", 861, 892, 908, 932, 987], "ζ = 1": [47, 57, 67, 69, 74, 75, 82, 92, 96, 108, 109, 120, 129, 136, 138, "…", 875, 893, 901, 923, 989]}, "(0, ζ, 0)": {"ζ = 0": [0, 0, 0, 67, 71, 78, 79, 81, 101, 116, 120, 129, 146, 148, 154, 164, 170, "…", 892, 901, 912, 936, 941], "ζ = 1/2*": [50, 55, 64, 68, 69, 77, 82, 86, 96, 101, 114, 130, 137, 139, 143, "…", 892, 896, 900, 930, 967], "ζ = 1": [47, 57, 67, 69, 74, 75, 82, 92, 96, 108, 109, 120, 129, 136, 138, "…", 875, 893, 901, 923, 989]}, "(0, 0, ζ)": {"ζ = 0": [0, 0, 0, 67, 71, 79, 79, 90, 98, 103, 120, 129, 143, 154, 155, 164, 172, "…", 885, 892, 912, 939, 945], "ζ = 1/4": [61, 62, 68, 71, 72, 80, 90, 103, 106, 122, 126, 134, 140, 144, 153, "…", 878, 895, 913, 930, 939], "ζ = 1/2": [63, 64, 69, 79, 81, 81, 104, 116, 117, 129, 131, 137, 138, 153, 159, "…", 871, 906, 912, 921, 926]}}, "density_of_states": {"bin_width_cm-1": 50, "percent_of_modes": [0, 7, 6, 7, 7, 7, 8, 8, 6, 4, 5, 4, 5, 6, 5, 3, 5, 3, 3, 0]}, "mean_frequency_cm-1": 438, "mean_frequency_by_element_cm-1": {"Ba": 99, "Pt": 212, "Al": 465, "O": 487}, "debye_temperature_of_the_mean_frequency_K": 841, "widest_gap_cm-1": 8, "branch_groups": [{"branches": 68, "range_cm-1": [0, 561], "kinetic_energy_percent": {"O": 53, "Al": 30, "Ba": 13}}, {"branches": 34, "range_cm-1": [569, 989], "kinetic_energy_percent": {"O": 70, "Al": 29}}], "zero_point_energy_meV_per_atom": 81.5, "vibrational_free_energy_meV_per_atom": {"50 K": 81, "100 K": 80, "200 K": 73, "298 K": 59, "600 K": -16, "1000 K": -168}, "vibrational_entropy_J_per_K_mol_atoms": {"50 K": 1.1, "100 K": 4.0, "200 K": 10.4, "298 K": 16.4, "600 K": 30.4, "1000 K": 42.3}, "isochoric_heat_capacity_J_per_K_mol_atoms": {"50 K": 2.4, "100 K": 6.2, "200 K": 12.8, "298 K": 17.1, "600 K": 22.3, "1000 K": 23.9}, "isochoric_specific_heat_at_298_K_J_per_g_K": 0.486, "mean_on_site_force_constant_N_per_m": {"Ba": 102, "Pt": 817, "Al": 417, "O": 277}, "rms_displacement_along_one_axis_at_298_K_Å": {"Ba": 0.091, "Pt": 0.052, "Al": 0.064, "O": 0.082}, "rms_displacement_along_one_axis_at_0_K_Å": {"Ba": 0.038, "Pt": 0.025, "Al": 0.043, "O": 0.055}, "rms_displacement_by_axis_at_298_K_Å": {"Ba": {"a": 0.083, "b": 0.097, "c": 0.1}, "Pt": {"a": 0.058, "b": 0.051, "c": 0.046}, "Al": {"a": 0.067, "b": 0.064, "c": 0.062}, "O": {"a": 0.085, "b": 0.08, "c": 0.082}}}, "ground_state": {"method": "r²SCAN", "program": "dft", "energy_above_hull_meV_per_atom": 0, "magnetic_order": "none"}, "notes_on_the_results": {"notes": ["The zone's boundary is listed only where a wave doubles the cell. The softest mode there has 80% of its kinetic energy on Ba and 17% on O, and moves the atoms mostly along c. Ba moves furthest."]}, "run_times": {"this_property": ["r²SCAN single point, 359 runs: from 12 s (34 atoms, 64 k-points) to 3.9 min (136 atoms, 16 k-points) on 16 vCPUs, summing to 6.8 h.", "r²SCAN DFPT permittivity and Born charges with their ground state (34 atoms, 24 k-points, further k-points of its own for the field's response): 30 s on 16 vCPUs (Intel Xeon).", "phonopy, phonon spectrum and thermal properties from given force constants (34 atoms): 15 s on 4 vCPUs (AMD EPYC).", "phonopy, phonon density of states from given force constants (34 atoms): 6 s on 4 vCPUs (AMD EPYC).", "phonopy, phonon dispersion from given force constants (34 atoms): 3 s on 4 vCPUs (AMD EPYC).", "Together these used 109 vCPU-hours."]}}